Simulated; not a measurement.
{"formula": "Y2GeS5", "space_group": "P2_1/c", "property": "orbital make-up of the electronic states", "method": {"name": "r²SCAN, with Löwdin's projections of the states", "program": "our DFT code", "known_error": "In our tests on 61 crystals, our DFT code and VASP agreed within 0.05 eV on a centre and 1 point on a share nine times in ten, but another choice of orbitals often changes a share by 10 to 60% of itself, and typically moves a centre by 0.1 eV, or by 0.3 for an early metal's d and 0.7 for a metal's p."}, "notes": ["Our DFT code projects the states on free atoms' orbitals, made orthogonal by Löwdin's method, and our own script averages over energy, so counts and shares are approximate.", "A shell's centre is the mean energy of the middle 80% of its filled states, over all its element's atoms, and its marks are the means around their 10% and 90% points. Its count includes its share of the bonds, so a formally empty shell has one too.", "Energies are from the valence-band top, and states are counted down to −17 eV. A shell may have gaps between its marks, so its centre is a mean and needn't be a level. Weight in a distant band can pull a mark far out, and the centre too.", "The shares of the highest filled and the lowest empty state are means over any states that are degenerate with them. Those within 0.3 eV can differ, since a flatter band nearby can outweigh that state.", "The rest of the states lies in shells that aren't named, such as most elements' outer s, or in no orbital, as between the atoms. Most metals' empty p shells aren't projected on, so their neighbours' counts and shares take in part of that weight.", "The d shell of Y is wide enough to take in part of the neighbours' states, so its weight in the filled states can be too high.", "The remaining notes are on the crystal's structure and ground state.", "The gap in r²SCAN is typically 20 to 30% too narrow, by our tests."], "values": {"filled_shells": {"Y 4d": {"electrons_per_atom": 1.7, "centre_eV": null, "lower_mark_eV": null, "upper_mark_eV": -0.7}, "Ge 4s": {"electrons_per_atom": 1.2, "centre_eV": -10.08, "lower_mark_eV": -14.2, "upper_mark_eV": -5.6}, "Ge 4p": {"electrons_per_atom": 2.2, "centre_eV": null, "lower_mark_eV": null, "upper_mark_eV": -2.3}, "S 3p": {"electrons_per_atom": 4.7, "centre_eV": -2.25, "lower_mark_eV": -4.8, "upper_mark_eV": -0.5}}, "shares_within_0.3_eV_of_the_valence_band_top_percent": {"S 3p": 89, "Y 4d": 6, "Ge 4p": 1, "the rest": 3}, "shares_within_0.3_eV_of_the_conduction_band_bottom_percent": {"Y 4d": 39, "S 3p": 27, "Ge 4s": 20, "Ge 4p": 2, "the rest": 12}, "shares_of_the_highest_filled_state_percent": {"S 3p": 91, "Y 4d": 4, "Ge 4p": 1, "the rest": 4}, "shares_of_the_lowest_empty_state_percent": {"Y 4d": 40, "S 3p": 25, "Ge 4s": 20, "Ge 4p": 4, "the rest": 11}}, "structure": {"cell": {"a": 7.361, "b": 12.427, "c": 7.683, "beta": 101.62}, "sites": [["Y", "4e", 0.1547, 0.171, 0.1404], ["Y", "4e", 0.2373, 0.5906, 0.039], ["Ge", "4e", 0.345, 0.6154, 0.5883], ["S", "4e", 0.1345, 0.1192, 0.5055], ["S", "4e", 0.1354, 0.7106, 0.6985], ["S", "4e", 0.162, 0.528, 0.3717], ["S", "4e", 0.4161, 0.0137, 0.2845], ["S", "4e", 0.4465, 0.2337, 0.9525]], "relaxed_in": "r²SCAN", "starting_structure": "a guess, made by putting other elements into another crystal's structure, and relaxing or resizing it with learned potentials"}, "ground_state": {"method": "r²SCAN", "program": "our DFT code", "energy_above_hull_meV_per_atom": 45, "magnetic_order": "none"}, "notes_on_the_results": {"notes": ["Part of Y 4d lies far down, among the s bands, which pull its lower mark down to −11.6 eV, and can pull its centre too, which comes out at −3.29 eV, so neither is given as a value.", "Part of Ge 4p lies far down, among the s bands, which pull its lower mark down to −12.6 eV, and can pull its centre too, which comes out at −6.55 eV, so neither is given as a value."]}, "run_times": {"this_property": ["Our DFT code, r²SCAN single point with density of states (32 atoms, 48 k-points, 320-point k-mesh for the density of states): 1.7 min on 16 vCPUs (AMD EPYC)."]}}